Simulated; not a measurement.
{"formula": "AgIn3Se5", "space_group": "P1", "property": "Seebeck coefficient against doping and temperature", "of": {"carriers": "electrons"}, "method": {"name": "Boltzmann equation at a constant relaxation time, on HSE06's bands with spin–orbit coupling, as our own script fitted them to its levels and r²SCAN's", "program": "The DFT code and BoltzTraP2 26.3.1", "known_error": "In our tests on 16 doped crystals with gaps under 1 eV in r²SCAN, it missed 66 measured coefficients by 20 μV/K in the median, and nine in ten by under 70."}, "notes": ["BoltzTraP2 interpolated the bands from 344 k-points that symmetry leaves distinct, and misses further points near the edges by about 2 meV.", "Each mass is that of one parabolic band with as many electrons and the same conductivity or Seebeck coefficient.", "The values without an axis are for grains of all orientations side by side. In so low a symmetry the axes are the conductivity's principal ones, which are found anew at each doping and temperature.", "While one sign of carrier conducts, the coefficient depends on how the relaxation time changes with energy, and not on its length. The second set of values has scattering in proportion to the density of states, which in doped crystals missed measurements by more, nearly always falling short, and sometimes had the wrong sign.", "The highest power factor is sought among the dopings of 10¹⁷ to 10²¹ per cm³ that give the coefficient the carriers' own sign, and leave the Fermi level within 0.5 eV of the gap.", "Doping only moves the Fermi level in the static crystal's bands, which is crude at 10²¹ per cm³. Phonon drag and polarons are left out, and whether the crystal can be so doped or so heated isn't calculated.", "The remaining notes are on the crystal's structure and ground state.", "r²SCAN+rVV10 puts Cu's and Ag's filled d levels too high, so such a compound's gap is typically 0.6 to 1.1 eV too narrow, and can close."], "caution": "Some of these results are doubtful; see the notes after them.", "structure": {"cell": {"a": 5.833, "b": 7.163, "c": 7.208, "alpha": 80.8, "beta": 66.04, "gamma": 66.03}, "sites": [["Ag", "1a", 0, 0, 0], ["In", "1a", 0.3984, 0.7922, 0.3633], ["In", "1a", 0.5587, 0.1981, 0.5701], ["In", "1a", 0.7773, 0.5779, 0.789], ["Se", "1a", 0.1489, 0.3124, 0.9047], ["Se", "1a", 0.324, 0.6545, 0.0926], ["Se", "1a", 0.4916, 0.1216, 0.2652], ["Se", "1a", 0.7741, 0.4806, 0.4541], ["Se", "1a", 0.9285, 0.8963, 0.6819]], "relaxed_in": "r²SCAN+rVV10", "starting_structure": "a guess, made by putting other elements into another crystal's structure, and relaxing or resizing it with learned potentials"}, "values": {"net_doping_per_cm3": [1e+18, 1e+19, 1e+20, 1e+21], "seebeck_coefficient_microvolt_per_K": {"300 K": [-238, -86, -24, null], "600 K": [-330, -152, -48, null], "900 K": [-387, -201, -71, null]}, "seebeck_coefficient_with_scattering_by_density_of_states_microvolt_per_K": {"300 K": [-187, -49, -4, null], "600 K": [-272, -99, -9, null], "900 K": [-324, -140, -18, null]}, "seebeck_coefficient_by_axis_microvolt_per_K": {"best conducting": {"300 K": [-238, -85, -24, null], "600 K": [-330, -152, -48, null], "900 K": [-387, -201, -71, null]}, "second": {"300 K": [-238, -85, -23, null], "600 K": [-329, -151, -47, null], "900 K": [-386, -200, -70, null]}, "third": {"300 K": [-239, -86, -24, null], "600 K": [-330, -152, -48, null], "900 K": [-388, -202, -72, null]}}, "conductivity_over_relaxation_time_1e18_per_ohm_m_s": {"300 K": [0.2, 1.8, 12, null], "600 K": [0.18, 1.7, 12, null], "900 K": [0.16, 1.6, 11, null]}, "conductivity_over_relaxation_time_by_axis_1e18_per_ohm_m_s": {"best conducting": {"300 K": [0.21, 1.9, 13, null], "600 K": [0.19, 1.8, 12, null], "900 K": [0.17, 1.6, 12, null]}, "second": {"300 K": [0.2, 1.8, 12, null], "600 K": [0.19, 1.7, 12, null], "900 K": [0.17, 1.6, 12, null]}, "third": {"300 K": [0.18, 1.6, 11, null], "600 K": [0.17, 1.5, 11, null], "900 K": [0.15, 1.4, 11, null]}}, "undoped_seebeck_coefficient_microvolt_per_K": {"900 K": -533}, "undoped_seebeck_coefficient_with_scattering_by_density_of_states_microvolt_per_K": {"900 K": -717}, "undoped_seebeck_coefficient_by_axis_microvolt_per_K": {"best conducting": {"900 K": -436}, "second": {"900 K": -544}, "third": {"900 K": -643}}, "undoped_conductivity_over_relaxation_time_1e18_per_ohm_m_s": {"900 K": 0.0017}, "undoped_conductivity_over_relaxation_time_by_axis_1e18_per_ohm_m_s": {"best conducting": {"900 K": 0.0018}, "second": {"900 K": 0.0017}, "third": {"900 K": 0.0015}}, "undoped_carriers_of_each_sign_per_cm3": {"900 K": 8700000000000000.0}, "fermi_level_above_the_conduction_band_bottom_eV": {"300 K": [0.0, 0.11, 0.44, null], "600 K": [-0.06, 0.09, 0.43, null], "900 K": [-0.15, 0.05, 0.41, null]}, "conductivity_mass_in_electron_masses": {"300 K": [0.14, 0.16, 0.24, null], "600 K": [0.16, 0.17, 0.24, null], "900 K": [0.17, 0.18, 0.25, null]}, "seebeck_mass_in_electron_masses": {"300 K": [0.13, 0.14, 0.17, null], "600 K": [0.14, 0.14, 0.17, null], "900 K": [0.15, 0.15, 0.18, null]}, "highest_power_factor_over_relaxation_time_1e10_W_per_m_K2_s": {"300 K": 1.4, "600 K": 3.9, "900 K": 6.9}, "doping_at_that_power_factor_per_cm3": {"300 K": 4e+18, "600 K": 1e+19, "900 K": 3e+19}, "seebeck_coefficient_at_that_power_factor_microvolt_per_K": {"300 K": -132, "600 K": -137, "900 K": -138}, "gap_of_these_bands_eV": 1.28}, "ground_state": {"method": "r²SCAN+rVV10", "program": "dft", "energy_above_hull_meV_per_atom": 1, "magnetic_order": "none"}, "notes_on_the_results": {"notes": ["The bands are r²SCAN's, corrected by a fit to HSE06's own levels at 44 k-points. Near the edges the fit misses a point that is left out of it by about 3 meV, on average.", "The bands have a gap of 1.28 eV, against a gap of 0.86 eV in r²SCAN with spin–orbit coupling.", "Within 0.3 eV of their bottom, the conduction bands have minima at Γ (one valley).", "The undoped values hang on the gap, and the coefficient above all on the assumption that electrons and holes have the same relaxation time. At 900 K they hold only for a perfect crystal, since a real one's defects can outnumber so few carriers. At 300 and 600 K the gap is too wide for the sums to give them.", "A null Seebeck coefficient at one doping is where the Fermi level would lie over 0.5 eV beyond the gap, which wasn't calculated."]}, "run_times": {"this_property": ["r²SCAN single point (9 atoms, 48 k-points): 26 s on 4 vCPUs (AMD EPYC).", "r²SCAN single point (9 atoms, 210 k-points): 21 s on 16 vCPUs (AMD EPYC).", "r²SCAN single point with band energies (9 atoms, 120 k-points, bands at 301 k-points): 38 s on 16 vCPUs (AMD EPYC).", "r²SCAN single point with band energies (9 atoms, 120 k-points, bands at 7 k-points): 48 s on 4 vCPUs (AMD EPYC).", "r²SCAN+SOC single point with band energies, 7 runs (9 atoms, 80 k-points): from 35 s (bands at 7 k-points) to 1.7 min (bands at 80 k-points) on 16 vCPUs (Intel Xeon), summing to 8.5 min.", "Gaussian-process model of a hybrid's correction to the bands, 3 runs: 1 s each on 4 vCPUs (AMD EPYC), summing to 3 s.", "HSE06+SOC single point with band energies, 3 runs (9 atoms, 3×3×3 k-mesh, light settings): from 2.7 min to 3.2 min (both of those: bands at 9 k-points) on 32 vCPUs (Intel Xeon), summing to 8.9 min.", "BoltzTraP2, band interpolation and Boltzmann transport (9 atoms, 10 bands, 344 irreducible k-points): 5 s on 4 vCPUs (AMD EPYC).", "BoltzTraP2, band interpolation and search for valleys (9 atoms, 10 bands, 344 irreducible k-points): 4 s on 4 vCPUs (AMD EPYC).", "Together these used 7.4 vCPU-hours."]}}